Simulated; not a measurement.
{"property": "how strain changes a point defect's energies", "host": "silicon", "formula": "Si", "defect": "B on a site of Si paired with an interstitial Cu", "symbol": "B_Si–Cu_i", "method": "Plane-wave PAW DFT, in a supercell of 256 sites with one k-point away from Γ, Gaussian smearing of 0.01 eV and no symmetry, at 0 K and without vibrations, dispersion or spin–orbit coupling. Each charge starts from its own lowest site, structure and spin, which a search of many sites, rebonded shapes and random moves had found in r²SCAN and HSE06, without strain and with an older build. HSE06 relaxed the atoms to 0.005 eV/Å without strain, and to 0.01 at each strain of the series. DD-r²SCAN and r²SCAN each moved the atoms again, without strain. Each method has its own lattice and elastic constants, and its cutoff's middle is 390 eV in HSE06, 450 eV in DD-r²SCAN and 450 eV in r²SCAN. DD-r²SCAN is a dielectric-dependent global hybrid on r²SCAN, whose 8.5% of exact exchange is the inverse of r²SCAN's optical permittivity. G₀W₀ gives only the slope of the host's gap, on r²SCAN's orbitals and lattice and among 6×6×6 k-points, and warned that its gap or screening isn't converged. Each relaxed cell was searched for lower electronic states. A strained one starts from the unstrained structure and magnetic order, so another form may come lower under strain. Dipoles come from the stress less the perfect supercell's, averaged over the defect's own symmetry.", "known_error": "Against measurements, and as a share of their mean size, HSE06 missed the volumes of 12 dopants in Si, Ge, GaAs and diamond by 20% on average, the pressure shifts of 16 levels in Si, Ge, GaAs and InP by 19%, and the traceless dipoles of 6 defects in Si and diamond by 26%, with every clear sign right. Most of those levels' shifts are largely the band's own. No other host was checked, and so no oxide or nitride.", "definitions": "Strain and stress are positive in tension. The conventional cell's a lies along x and its b in the plane of x and y, and tensors are listed as xx, yy, zz, yz, xz and xy. The elastic dipole is minus the formation energy's slope in the strain, with the atoms' chemical potentials fixed. The relaxation volume is that energy's slope in the pressure, where 1 Å³ is 6.24 meV/GPa. It's the crystal's change of volume at a fixed number of sites. An atom's listed neighbours are only its nearest, and may leave out bonds that are over about a tenth longer. Under biaxial strain the crystal is a film on the named plane with a free face, and under uniaxial stress a bar along the named direction with free sides, both by linear elasticity. Slopes are for the printed orientation under each equivalent plane or direction. The series takes at each sign the one that lowers the energy most, as if the defect could turn.", "notes": [], "host_crystal": {"space_group": "Fd-3m", "a_b_c_Å": {"HSE06": [5.439, 5.439, 5.439], "DD-r²SCAN": [5.438, 5.438, 5.438], "r²SCAN": [5.444, 5.444, 5.444]}, "volume_per_atom_Å3": {"HSE06": 20.11, "DD-r²SCAN": 20.1, "r²SCAN": 20.17}, "bulk_modulus_GPa": {"HSE06": 98, "DD-r²SCAN": 99, "r²SCAN": 97}, "elastic_constants_in_HSE06_GPa": {"C11": 169, "C12": 63, "C44": 81}, "band_gap_eV": {"HSE06": 1.14, "DD-r²SCAN": 1.13, "r²SCAN": 0.77}, "gap_under_pressure_meV_per_GPa": {"HSE06": -17.8, "DD-r²SCAN": -17.0, "r²SCAN": -17.7, "G₀W₀": -15.4}}, "states": [{"charge": 0, "net_spin_μB": 0, "structure_in_HSE06": {"point_group_within_0.04_Å": "3m", "in_words": "One Cu lies between the sites, with 1 B at 2.12 Å and 6 Si at 2.47 to 2.49 Å. One B has 4 Si at 2.06 to 2.16 Å and 1 Cu at 2.12 Å, and lies on a site of Si, which in the perfect crystal has 4 neighbours at a mean 2.35 Å.", "nearest_atoms_Å": ["Cu 0.61 0.61 -0.61", "B -0.61 -0.61 0.61", "Si -1.80 -1.80 1.80", "Si -1.88 0.62 -0.62", "Si 0.62 -1.88 -0.62", "Si 0.62 0.62 1.88", "Si -0.65 2.11 -2.12", "Si 2.12 -0.65 -2.12", "Si 2.12 2.11 0.65"]}, "Bader_charges_and_volumes_in_HSE06": "Cu +0.19 e and 12.0 Å³; B -1.19 e and 15.1 Å³", "elastic_dipole_eV": {"HSE06": [-6.4, -6.4, -6.4, 0.5, 0.5, -0.5], "DD-r²SCAN": [-6.6, -6.6, -6.6, 0.4, 0.4, -0.4], "r²SCAN": [-6.5, -6.5, -6.5, 0.4, 0.4, -0.4]}, "relaxation_volume_Å3": {"HSE06": -10.4, "DD-r²SCAN": -10.7, "r²SCAN": -10.8}, "slopes_of_the_formation_energy": {"meV_per_%_of_biaxial_strain": {"(0 0 1), (0 1 0), (1 0 0)": {"HSE06": 80, "DD-r²SCAN": 83, "r²SCAN": 82}}, "meV_per_%_of_strain_under_uniaxial_stress": {"[1 1 0], [1 0 -1], [0 1 -1]": {"HSE06": 43, "DD-r²SCAN": 44, "r²SCAN": 43}, "[1 -1 0], [0 1 1], [1 0 1]": {"HSE06": 32, "DD-r²SCAN": 34, "r²SCAN": 34}}}}], "agreement_of_the_methods": "Each of the defect's volumes and slopes has 3 methods. Of the 4 that aren't close to zero, they agree on every sign, and their range is a median 4% of the largest size.", "series_in_HSE06": {"hydrostatic_pressure": {"volume_change_%": [-1.5, 0.0, 1.5], "pressure_GPa": [1.52, 0.0, -1.42], "band_gap_eV": [1.109, 1.136, 1.162], "charge_0": {"change_in_formation_energy_meV": [-98, 0, 93], "mean_distance_from_Cu_to_its_1_nearest_B_Å": [2.119, 2.116, 2.114], "mean_distance_from_B_to_its_4_nearest_Si_Å": [2.118, 2.132, 2.146]}}, "biaxial_strain_on_(0 0 1)_unless_another_is_named": {"strain_%": [-2.0, -1.0, 0.0, 1.0, 2.0], "stress_GPa": [-3.92, -1.9, 0.0, 1.8, 3.49], "volume_change_per_unit_strain": 1.26, "band_gap_eV": [0.89, 1.015, 1.136, 0.965, 0.799], "charge_0": {"change_in_formation_energy_meV": [-168, -82, 0, 78, 150], "mean_distance_from_Cu_to_its_1_nearest_B_Å": [2.12, 2.118, 2.116, 2.114, 2.108], "mean_distance_from_B_to_its_4_nearest_Si_Å": [2.109, 2.121, 2.132, 2.144, 2.156]}}, "uniaxial_stress_along_[1 1 0]_unless_another_is_named": {"strain_%": [-1.0, 0.0, 1.0], "stress_GPa": [-1.76, 0.0, 1.7], "volume_change_per_unit_strain": 0.59, "band_gap_eV": [1.027, 1.136, 1.048], "charge_0": {"direction": ["[1 1 0]", null, "[1 -1 0]"], "change_in_formation_energy_meV": [-43, 0, 31], "mean_distance_from_Cu_to_its_1_nearest_B_Å": [2.114, 2.116, 2.114], "mean_distance_from_B_to_its_4_nearest_Si_Å": [2.127, 2.132, 2.138]}}}, "run_times": ["HSE06 relaxation and search for lower states of the perfect supercell, in the DFT code (256 atoms): 30 s on one H200.", "HSE06 relaxation and search for lower states, in the DFT code (257 atoms): 46 s on one H200.", "HSE06 relaxations and searches for lower states under strain of the perfect supercell, in the DFT code, 2 runs (256 atoms): 59 to 105 s each on one H100.", "HSE06 relaxations and searches for lower states under strain of the perfect supercell, in the DFT code, 2 runs (256 atoms): 61 to 65 s each on one H200.", "HSE06 relaxations and searches for lower states under strain, in the DFT code (257 atoms): 313 s on one H100.", "DD-r²SCAN relaxation and search for lower states of the perfect supercell, in the DFT code (256 atoms): 47 s on one H200.", "DD-r²SCAN relaxation and search for lower states, in the DFT code (257 atoms): 60 s on one H200.", "r²SCAN relaxation and search for lower states of the perfect supercell, in the DFT code (256 atoms): 158 s on 16 vCPUs (AMD EPYC).", "r²SCAN relaxation and search for lower states, in the DFT code (257 atoms): 205 s on 16 vCPUs (AMD EPYC)."]}